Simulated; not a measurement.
{"material": "I4/mmm ZrH₂(112) on Fm-3m Rb₂PbCl₆(100)", "family": "metals on semiconductors and insulators", "design": {"substrate": "Rb2PbCl6", "film": "ZrH2", "fit": 1}, "method": "Our DFT code. r²SCAN+rVV10 with PAW at 480 eV and a dipole correction, on two stoichiometric slabs that meet at one interface, in vacuum. A metal's slab is about 12 Å thick, and another's about 18 to 22 Å, or less in the densest crystals. The learned potential PET-MAD, with D3, thins the strained film, relaxes each slab's far face, and searches the placings of a few stored endings. It moves a magnetic metal, and some other magnets, only as a whole, and those thin as a usual metal does. For up to three pairs of endings, DFT then relaxes up to 6 Å on each side of the interface, with the rest of the film rigid, and the same atoms of each slab alone. The values are those of the pair with the highest work of separation less the cost of its two cuts, which is the potential's less what the bare slabs gain in DFT. Band edges are the unstrained bulk crystals' in HSE06, plus spin–orbit shifts from r²SCAN in VASP where an element is as heavy as Cu (in a magnet, only with Se, Br, Te or I). They are lined up by the atoms' potentials in each slab's middle, and followed to the interface along any field there. Where a metal's carriers enter r²SCAN's own bands, they are read just behind the relaxed atoms. The crystals were relaxed once beforehand in VASP's r²SCAN+rVV10, and PET-MAD ranked their faces.", "check_against_measurements": {"summary": "The barriers were compared with published measurements on 249 pairs, whatever face was measured and with a pair's two barriers related by its measured gap, and were 0.45 eV off for electrons and 0.53 for holes (root mean square), with the largest misses on wide gaps. Their differences between two substrates under one metal beat predicting none, though for electrons only narrowly without the gaps of over 5 eV, but those between two metals on one substrate didn't: they were 0.44 eV off against 0.38, though 70% of those measured at 0.2 eV or more had the right sign. The works were compared with those of 62 pairs, mostly from liquid drops on ceramics or glass and then raised by 28% (the median by which the solid metals' calculated surface energies exceed their liquids' measured surface tensions), and were 0.76 J/m² too high on average, most of all on nitrides, SiC and diamond, and their differences were worse than predicting none (1.04 against 0.54 J/m²). The dipole is unchecked. Where two metals' barriers were calculated to differ by 0.65 eV or more, the measured difference was typically a third of that, so a ranking of metals is the calculation's, and may not hold in real contacts. The 25 electron barriers that were calculated at 0.6 eV or less, with 1.5 eV or more for holes, were 0.5 eV too low on average. About a fifth of the library was added after this comparison: most of its magnets, ordered alloys and semimetals, every crystal of over 24 atoms, and those with Pr, Nd or a noble gas. Eleven electron barriers with those metals, seven of them Cr's, were then 0.77 eV off, or 0.43 without Cr on BN, which was 2.2 eV too low. Three more were stopped unfinished.", "properties": {"electron barrier": {"bar": "missed, with an error in a change of substrate of 0.63 eV, against a bar of 0.40 and 1.31 for predicting no change", "least_change_taken_as_resolved": "0.65 eV"}, "hole barrier": {"bar": "missed, with an error in a change of substrate of 0.80 eV, against a bar of 0.40 and 1.71 for predicting no change", "least_change_taken_as_resolved": "0.8 eV"}}, "failed": {"a barrier's change between two metals on one substrate": "an error of 0.44 eV, against a bar of 0.40 and 0.38 for predicting no change", "work of separation": "an error in a change of 1.04 J/m², against a bar of 0.45 and 0.54 for predicting no change"}}, "known_limit": "Against measurements of liquid metals on crystals with a gap, this method's works of separation did worse than predicting no change. They are those of ideal, clean faces, and can be many times the measured ones, above all on diamond, SiC and nitrides. Our DFT code often warns that a k-mesh, which is shifted off Γ, lacks the crystal's symmetry. For 107 bulk crystals with that warning, the HSE06 gaps were within 0.1 eV of VASP's. Its effect on the slabs is untested.", "no_result": "In the learned potential PET-MAD the two crystals' atoms mix at once, so the search found no abrupt interface.", "run_times": ["r²SCAN+rVV10 potentials and edges of a bulk crystal in our DFT code (9 atoms): 5 s on 16 vCPUs (AMD EPYC).", "HSE06 band edges of a bulk crystal in our DFT code (9 atoms): 6 s on 16 vCPUs (AMD EPYC)."]}